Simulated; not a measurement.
{"material": "A monolayer of NbOClI (Cl above, I below), of NbOI₂'s type, with 180° walls", "series": ["180° walls in monolayers of NbOI₂'s type, with Nb, X and I (X above, I below): the element X changes", "180° walls in monolayers of NbOI₂'s type, with Nb, Cl and X (Cl above, X below): the element X changes"], "method": "Plane-wave PAW DFT in VASP, with static nuclei and no spin or spin–orbit coupling, for a free-standing layer. The layer's type of structure is assumed, and it may never have been made in that form. Stripes of the two polarities, with two uncharged walls along the first lattice vector, are relaxed in r²SCAN+rVV10 and PBEsol, each on its own uniform layer's lattice, at 500 eV and 7×2 k-points in the wider cell. The starts aren't shaken, so a wall may be at a minimum or at the top of its barrier to motion, and no reconstruction was searched for. The FFT grids are set by hand, so that compared runs share them, and VASP warns wherever one is under its accurate size.", "definitions": "The layer has metal–oxygen chains along x, which halogens bridge along y, in a rectangular cell of 8 atoms. Its polar shift is the metals' along x, from midway between their oxygens. The pairing is the difference between the long and short metal–metal distances along y. A wall's energy is half the stripes' over the uniform layer's in the same cell, per length, and is negative if stripes are preferred. It's a lone wall's only where the stripes reach nearly the whole uniform shift. Its width is twice the uniform shift over the steepest gradient between rows, and so can't be much under their spacing.", "known_errors": ["These walls weren't checked against measurements. Their energy follows the depth of the polar well, which differs widely between the methods."], "walls that start within a pair of chains, in a period of 2 cells": {"energy_of_a_wall_meV_per_A": {"r²SCAN+rVV10": 0.36, "PBEsol": 0.06}, "share_of_the_uniform_shift_that_the_stripes_reach": {"r²SCAN+rVV10": 0.97, "PBEsol": 0.97}, "r²SCAN+rVV10": {"distance_between_walls_A": 7.1, "polar_shift_of_each_row_A": [-0.104, 0.104, 0.104, -0.104], "polar_shift_with_no_walls_A": 0.107}}, "walls that start within a pair of chains, in a period of 4 cells": {"energy_of_a_wall_meV_per_A": {"r²SCAN+rVV10": 0.36, "PBEsol": 0.05}, "width_A": {"r²SCAN+rVV10": 3.1, "PBEsol": 3.1}, "share_of_the_uniform_shift_that_the_stripes_reach": {"r²SCAN+rVV10": 1.0, "PBEsol": 0.99}, "r²SCAN+rVV10": {"distance_between_walls_A": 14.3, "polar_shift_of_each_row_A": [-0.104, 0.104, 0.107, 0.107, 0.104, -0.104, -0.107, -0.107], "polar_shift_with_no_walls_A": 0.107}}, "walls that start between two pairs of chains, in a period of 2 cells": {"energy_of_a_wall_meV_per_A": {"r²SCAN+rVV10": 0.0, "PBEsol": -0.04}, "share_of_the_uniform_shift_that_the_stripes_reach": {"r²SCAN+rVV10": 0.99, "PBEsol": 0.99}, "r²SCAN+rVV10": {"distance_between_walls_A": 7.1, "polar_shift_of_each_row_A": [-0.106, -0.106, 0.106, 0.106], "polar_shift_with_no_walls_A": 0.107}}, "walls that start between two pairs of chains, in a period of 4 cells": {"energy_of_a_wall_meV_per_A": {"r²SCAN+rVV10": 0.02, "PBEsol": -0.03}, "width_A": {"r²SCAN+rVV10": 4.2, "PBEsol": 4.2}, "share_of_the_uniform_shift_that_the_stripes_reach": {"r²SCAN+rVV10": 1.0, "PBEsol": 0.99}, "r²SCAN+rVV10": {"distance_between_walls_A": 14.3, "polar_shift_of_each_row_A": [-0.107, -0.106, 0.106, 0.107, 0.107, 0.106, -0.106, -0.107], "polar_shift_with_no_walls_A": 0.107}}, "lower_wall_in_the_wider_stripes": {"r²SCAN+rVV10": "between two pairs of chains", "PBEsol": "between two pairs of chains"}, "methods_agree_on_its_energy's_sign": "too small to tell", "r²SCAN+rVV10_structure_of_the_wider_stripes_with_walls_between_two_pairs_of_chains": {"cell_A": [[3.8767, 0.0, 0.0], [0.0, 28.5972, 0.0], [0.0, 0.0, 19.0]], "fractional_positions": {"Nb": "0.9761 0.9470 0.5094; 0.9767 0.0530 0.5094; 0.0487 0.1970 0.5094; 0.0493 0.3030 0.5094; 0.0493 0.4470 0.5094; 0.0487 0.5530 0.5094; 0.9767 0.6970 0.5094; 0.9761 0.8030 0.5094", "O": "0.5037 0.9455 0.5093; 0.5040 0.0545 0.5093; 0.5214 0.1955 0.5093; 0.5217 0.3045 0.5093; 0.5217 0.4455 0.5093; 0.5214 0.5545 0.5093; 0.5040 0.6955 0.5093; 0.5037 0.8045 0.5093", "Cl": "0.0093 0.0000 0.6115; 0.0127 0.1250 0.5915; 0.0162 0.2500 0.6115; 0.0130 0.3750 0.5915; 0.0162 0.5000 0.6115; 0.0127 0.6250 0.5915; 0.0093 0.7500 0.6115; 0.0124 0.8750 0.5915", "I": "0.0030 0.0000 0.3885; 0.0127 0.1250 0.4054; 0.0224 0.2500 0.3885; 0.0110 0.3750 0.4054; 0.0224 0.5000 0.3885; 0.0127 0.6250 0.4054; 0.0030 0.7500 0.3885; 0.0144 0.8750 0.4054"}}, "notes_on_the_results": {"doubts": ["No result for LDA: The layer has no polar well, and so no wall."]}, "run_times": ["r²SCAN+rVV10 relaxation in VASP, 3 runs (8 atoms): 1,094 to 1,715 s each on 16 vCPUs (AMD EPYC, Intel Xeon).", "r²SCAN+rVV10 relaxation in VASP, 7 runs (8 to 32 atoms): 631 to 5,225 s each on 32 vCPUs (AMD EPYC).", "PBEsol relaxation in VASP, 7 runs (8 to 16 atoms): 268 to 1,848 s each on 16 vCPUs (AMD EPYC, Intel Xeon).", "PBEsol relaxation in VASP, 3 runs (32 atoms): 644 to 2,250 s each on 32 vCPUs (AMD EPYC).", "LDA relaxation in VASP, 2 runs (8 atoms): 132 to 1,001 s each on 16 vCPUs (AMD EPYC)."]}